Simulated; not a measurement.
{"what": "One Ar atom of 50 eV hits Si(100)-(2×1), with one Cl on each dimer atom, at 55° from the normal, as an ion from a plasma would", "aimed_at": "point 2 of an evenly scattered sequence, travelling at 36° from the x axis", "series": "Other records change one of the energy, the projectile, the angle, the aim and the surface.", "method": "Born–Oppenheimer dynamics on r²SCAN forces from plane-wave PAW DFT in VASP, at a cutoff of 400 eV, with the PAW files Si_GW, H_GW, Cl_h and Ar_GW, the Γ point, Gaussian smearing of 0.08 eV and no dipole correction. Our script moved the atoms by velocity Verlet, with a varying time step. The slab was relaxed in r²SCAN, to forces of 0.03 eV/Å, and starts at rest, with no thermal or zero-point motion. The Ar arrives as a neutral atom with 50 eV far from the surface, and stands for an ion that has been neutralised on its way in. The atoms at the slab's back are on weak springs, with friction and a mass of at least 16 daltons, so that they take up the shock as a deep solid would. Atoms over 6.1 Å to the side of the first contact have a weaker friction, which takes up what would have spread sideways, unless the projectile has touched them or they're off their sites. Spin-polarised states are tried as atoms come loose. They're also tried every 70 steps while a bond is broken. If a trial's state is lower, and the atom or group that gains the moment is loose, that gets the difference back as motion, having been pulled back by too high a state. Otherwise the difference is lost. Whatever comes clear of the slab is taken out of the cell, and its energy is corrected for the rest of its way by calculating it and the slab apart. The run ends 60 fs after the last atom had 1 eV or was on its way out, or at a limit of time or steps. It goes on for up to 510 fs after the hardest collision while a halogen, or a projectile heavier than He, is driven in and most of the energy is potential, since it may then rebound. If a bond has changed, an atom other than H is over 2 Å from its place, or the slab has gained or lost an atom, it's then relaxed with its back held, which is a sudden quench.", "surface": "The slab was cut from the bulk crystal, with 7 atomic layers and an H-capped back. The lowest 2 layers and their H are held. For this impact it was repeated sideways, to 2 times the area and thickened by 2.7 Å of its crystal. The cell is Si₁₄₄Cl₁₆H₃₂, over 236 Å², and 13.6 Å thick. Here only 64 atoms count as its back, and the rest are free.", "known_errors": "This is one trajectory, and no yield or mean. The first collision changes smoothly with the aim and the energy, but what leaves and what damage stays can change wholly with a shift of a few tenths of an Å, as a real surface's vibrations would bring. The surface is undamaged, where one under a plasma is soon disordered. The electrons stay in their ground state, so an ion's neutralisation energy and any heating of the electrons are left out. Along the part of its path that lies no more than 1 Å outside the slab, Lindhard and Scharff's formula puts the projectile's loss to them at 0.4 eV (under 1% of its energy), which is only a rough guide for so slow an atom. The usual cells' sizes and frictions were tested with the learned potential NEP89 and a ZBL repulsion, on 780 impacts of Ar at 25 to 75 eV on 13 surfaces, against cells of about 800 to 1,500 atoms, which for the amorphous ones were wider but no deeper. The projectile's fate was the same in 97%, and the energy that it kept differed by a mean 0.4% of the impact's. Where either cell lost an atom off its top, both lost as many in about 70%. The counts of broken bonds differed by 28% of their mean. This sort of impact hasn't been checked against measurements.", "depths": "Depths count down from the host's top, which is the highest atom of its own elements in the slab at rest, outside any loose molecule, and are negative above that. Bonds are judged by distance.", "first_atoms_near_the_line_of_flight_in_r²SCAN": [{"atom": "Cl", "depth_Å": -1.94, "off_the_line_by_Å": 1.76, "bonded_to": "1 Si", "its_shortest_bond_Å": 2.06, "Bader_charge_e": -0.74}, {"atom": "Cl", "depth_Å": -1.94, "off_the_line_by_Å": 0.5, "bonded_to": "1 Si", "its_shortest_bond_Å": 2.06, "Bader_charge_e": -0.74}, {"atom": "Si", "depth_Å": 0.0, "off_the_line_by_Å": 1.4, "bonded_to": "3 Si and 1 Cl", "its_shortest_bond_Å": 2.06, "Bader_charge_e": 0.73}, {"atom": "Si", "depth_Å": 1.21, "off_the_line_by_Å": 1.11, "bonded_to": "4 Si", "its_shortest_bond_Å": 2.35}], "outcome_in_r²SCAN": "The Ar is reflected, and keeps 7.57 eV (15.1% of its energy). Nothing else leaves within 427 fs. Once relaxed, atoms of the slab that have moved by over 1 Å: 3 Si and 3 Cl (the deepest began 2.7 Å beneath the host's top). The furthest move is 9.24 Å. Bonds between its remaining atoms that are broken: 3 Si–Si and 1 Si–Cl. New ones: 2 Si–Si and 2 Si–Cl (2.25 to 2.50 Å).", "the_trajectory_in_r²SCAN": {"fs": 427, "steps": 212, "the_projectile's_greatest_depth_Å": -2.76, "its_closest_approaches_Å": {"Cl": 1.43, "Si": 2.93}, "falls_to_a_lower_electronic_state": ["0.02 eV at 68 fs", "0.18 eV at 217 fs"], "what_came_clear": [{"what": "Ar", "through": "the top", "clear_after_fs": 122, "kinetic_energy_far_away_eV": 7.57, "degrees_from_the_normal": 48, "turned_by_degrees": 79, "cost_of_the_rest_of_its_way_when_taken_out_eV": 0.01}], "greatest_kinetic_energy_of_one_of_the_slab's_atoms_eV": {"Si": {"in_the_trajectory": 11.48, "from_a_head-on_collision_of_two_free_atoms": 48.48}, "Cl": {"in_the_trajectory": 35.24, "from_a_head-on_collision_of_two_free_atoms": 49.82}}, "where_the_energy_is_at_the_end_eV": {"the_motion_of_all_that_left": 7.57, "the_motion_of_all_that_stayed": 9.88, "potential_energy": 16.75, "taken_up_by_friction": 15.66, "lost_in_changes_of_electronic_state": 0.21, "lost_by_the_total's_error": -0.06}, "some_steps": {"columns": ["fs", "the projectile's depth, Å", "its kinetic energy, eV", "its nearest atom, Å", "the slab's kinetic energy, eV", "the potential energy, eV"], "rows": [[0.8, -5.17, 50.02, "Cl 3.67", 0.0, -0.02], [5.0, -4.8, 49.98, "Cl 3.12", 0.0, 0.05], [9.2, -4.42, 49.54, "Cl 2.61", 0.0, 0.5], [13.4, -4.06, 47.83, "Cl 2.19", 0.06, 2.17], [17.8, -3.72, 45.01, "Cl 1.97", 0.51, 4.57], [22.2, -3.42, 44.34, "Cl 2.04", 1.66, 4.1], [26.6, -3.17, 44.86, "Cl 2.38", 2.35, 2.88], [31.1, -2.95, 39.52, "Cl 1.86", 2.67, 7.9], [37.6, -2.76, 15.08, "Cl 1.43", 13.52, 21.65], [66.6, -3.75, 7.6, "Cl 3.77", 34.31, 7.99], [99.3, -5.07, 7.58, "Cl 3.71", 24.82, 16.48], [121.6, -5.97, 7.58, "Cl 4.11", 18.2, 22.02], [162.7, null, null, null, 11.36, 26.73], [414.7, null, null, null, 10.04, 17.09]]}}, "the_hardest_collision": {"about": "The step with the greatest force on the projectile, before anything had left. Its potential energy counts from the slab at rest and the projectile far away, and is a single point in each method on r²SCAN's structures. ", "fs": 37.6, "depth_Å": -2.76, "nearest_atom": "Cl", "distance_Å": 1.43, "r²SCAN_force_eV_per_Å": 53.1, "the_projectile's_kinetic_energy_eV": 15.08, "potential_energy_eV": {"r²SCAN": 21.65, "r²SCAN+rVV10": 21.47, "PBEsol": 20.41, "RPBE": 21.77}, "the_methods'_spread": "1.36 eV, which is 3% of the impact's energy"}, "afterwards": {"about": "The slab was relaxed in r²SCAN to forces of 0.06 eV/Å, which can leave a few tenths of an eV of strain. The lasting energy is that of this slab, and of each atom or group that was taken out, relaxed and at rest, over the untouched slab's and the free projectile's. The other methods' are single points on r²SCAN's structures. One k-point couples the damage to its periodic images, so each method's value includes +0.27 eV, by which a shifted 2×2 mesh changes r²SCAN's on the same structures. Each atom's places are those of its periodic image that began nearest the first contact, which needn't be the one that was pushed.", "lasting_energy_eV (negative is downhill)": {"r²SCAN": 5.24, "r²SCAN+rVV10": 5.2, "PBEsol": 4.58, "RPBE": 4.98}, "methods_on_its_sign": "they agree", "starting_places_with_no_like_atom_within_1_Å": "3 Si and 3 Cl", "the_furthest_moves_of_over_1_Å": ["Cl from 2.93 2.25 1.94 to 11.40 5.54 0.26", "Si from -1.06 -7.34 -1.21 to -0.06 -8.70 -0.78", "Cl from 0.24 -5.92 1.93 to 0.61 -7.36 2.80", "Si from 0.73 -6.42 0.00 to 1.06 -7.45 0.82", "Cl from -7.94 2.25 1.94 to -6.71 1.89 2.02", "Si from 0.23 -8.64 -2.69 to -0.50 -7.86 -2.84"]}, "starting_structure": {"about": "36 atoms at and beneath the first contact, relaxed in r²SCAN. All places are in Cartesian Å, with x and y from the aim, and z from the host's top. The line of flight crosses x = y = 0 at z = 3.93.", "cell": [[10.872, 10.872, 0.0], [-10.872, 10.872, 0.0], [0.0, 0.0, 27.6]], "r²SCAN_gap_on_these_k-points_eV": 1.22, "atoms": ["Cl 0.22 -0.47 1.94", "Cl -2.50 -3.18 1.94", "Cl 2.93 2.25 1.94", "Cl -2.48 2.23 1.93", "Cl 2.96 -3.20 1.93", "Cl -5.20 -0.49 1.93", "Cl 0.24 4.95 1.93", "Cl 0.24 -5.92 1.93", "Si -0.27 0.02 0.00", "Si -2.99 -2.69 0.00", "Si 2.44 2.74 0.00", "Si -1.98 1.74 0.00", "Si -4.70 -0.98 0.00", "Si 0.73 4.45 0.00", "Si 3.45 -3.70 0.00", "Si 0.73 -6.42 0.00", "Si -1.20 -1.77 -1.21", "Si 1.52 0.95 -1.21", "Si -3.91 -4.49 -1.21", "Si -3.78 0.81 -1.21", "Si -1.06 3.53 -1.21", "Si 1.66 -4.62 -1.21", "Si 4.37 -1.90 -1.21", "Si 0.23 -3.19 -2.45", "Si 2.95 -0.48 -2.45", "Si -5.21 2.24 -2.45", "Si -2.49 4.96 -2.45", "Si -2.48 -0.48 -2.69", "Si 0.23 2.24 -2.69", "Si -5.20 -3.20 -2.69", "Si 1.59 -1.84 -3.84", "Si -1.13 -4.56 -3.84", "Si -1.12 0.88 -4.02", "Si -3.84 -1.84 -4.02", "Si 1.59 3.59 -4.02", "Si 0.26 -0.51 -5.29"]}, "run_times": ["r²SCAN relaxation in VASP (192 atoms): 1,309 s on 32 vCPUs (AMD EPYC).", "single points of a free atom or molecule in VASP, in several spin states (r²SCAN) (1 atoms): 32 s on 16 vCPUs (AMD EPYC).", "a leg of a r²SCAN trajectory in VASP, 4 runs (193 atoms): 6,730 to 7,474 s each on 32 vCPUs (AMD EPYC, Intel Xeon).", "r²SCAN relaxation in VASP, after an impact (192 atoms): 5,089 s on 32 vCPUs (AMD EPYC).", "single points in VASP (r²SCAN, r²SCAN+rVV10, PBEsol, RPBE), 3 runs (192 to 193 atoms): 544 to 741 s each on 32 vCPUs (AMD EPYC).", "single points of a free atom or molecule in VASP, in several spin states (r²SCAN, r²SCAN+rVV10, PBEsol, RPBE) (1 atoms): 54 s on 16 vCPUs (AMD EPYC).", "single point in VASP (r²SCAN), 2 runs (192 atoms): 565 to 911 s each on 32 vCPUs (Intel Xeon).", "r²SCAN single point in VASP, with Bader's charges by critic2 (192 atoms): 836 s on 32 vCPUs (Intel Xeon)."]}